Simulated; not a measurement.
{"series": "The 180° wall on (010), with the tetragonal pattern reversed and the polar layers in register, which is locally Pbca, moving so that the threefold oxygens pass through the cations' plane, into the next tetrahedron along c, in HfO₂ alloyed with Zr, in arrangement 2", "what_changes": "the share of its Hf that is replaced", "about": "These values are gathered from the members' own records, and the series may have further members that aren't given here. A pair of members is compared in the methods that have both. The methods disagree on it if two put it in opposite orders, each by more than any stated margin, and it's otherwise too close to tell if one is within that margin. Signs are counted likewise. A percentage is null where the mean size is within the margin. Agreement between methods doesn't show that they're right.", "quantities": [{"quantity": "the wall's energy, in mJ/m²", "methods_and_checks": ["Plane-wave PAW DFT at 0 K in the DFT code. The structures are r²SCAN+rVV10's, and the other methods are single points on those, scaled to their own lattices. No directly measured wall energy was found to check these against."], "members": [{"member": "12.5%", "r²SCAN+rVV10": -36.0, "r²SCAN": -25.0, "PBEsol": -29.0, "LDA": -37.0, "HSE06": -18.0}, {"member": "25.0%", "r²SCAN+rVV10": -34.0, "r²SCAN": -23.0, "PBEsol": -27.0, "LDA": -35.0, "HSE06": -16.0}, {"member": "37.5%", "r²SCAN+rVV10": -31.0, "r²SCAN": -20.0, "PBEsol": -24.0, "LDA": -32.0, "HSE06": -12.0}, {"member": "50.0%", "r²SCAN+rVV10": -30.0, "r²SCAN": -19.0, "PBEsol": -23.0, "LDA": -31.0, "HSE06": -11.0}, {"member": "62.5%", "r²SCAN+rVV10": -27.0, "r²SCAN": -16.0, "PBEsol": -20.0, "LDA": -28.0, "HSE06": -8.0}, {"member": "75.0%", "r²SCAN+rVV10": -24.0, "r²SCAN": -13.0, "PBEsol": -17.0, "LDA": -25.0, "HSE06": -5.0}, {"member": "87.5%", "r²SCAN+rVV10": -24.0, "r²SCAN": -13.0, "PBEsol": -17.0, "LDA": -26.0, "HSE06": -4.0}], "agreement": {"margin": 10.0, "all methods": {"on_each_member's_sign": {"agree": 4, "disagree": 0, "too_close_to_tell": 3}, "on_each_pair's_order": {"agree": 2, "disagree": 0, "too_close_to_tell": 19}}, "r²SCAN against r²SCAN+rVV10": {"on_each_member's_sign": {"agree": 7, "disagree": 0}, "on_each_pair's_order": {"agree": 2, "disagree": 0, "too_close_to_tell": 19}, "mean_difference": 11.0, "mean_absolute_difference_as_percent_of_the_mean_size": 37.4, "mean_absolute_difference_in_changes_between_members_as_percent_of_their_mean_size": null}, "PBEsol against r²SCAN+rVV10": {"on_each_member's_sign": {"agree": 7, "disagree": 0}, "on_each_pair's_order": {"agree": 2, "disagree": 0, "too_close_to_tell": 19}, "mean_difference": 7.0, "mean_absolute_difference_as_percent_of_the_mean_size": 23.8, "mean_absolute_difference_in_changes_between_members_as_percent_of_their_mean_size": null}, "LDA against r²SCAN+rVV10": {"on_each_member's_sign": {"agree": 7, "disagree": 0}, "on_each_pair's_order": {"agree": 2, "disagree": 0, "too_close_to_tell": 19}, "mean_difference": -1.14, "mean_absolute_difference_as_percent_of_the_mean_size": 3.9, "mean_absolute_difference_in_changes_between_members_as_percent_of_their_mean_size": null}, "HSE06 against r²SCAN+rVV10": {"on_each_member's_sign": {"agree": 4, "disagree": 0, "too_close_to_tell": 3}, "on_each_pair's_order": {"agree": 2, "disagree": 0, "too_close_to_tell": 19}, "mean_difference": 18.9, "mean_absolute_difference_as_percent_of_the_mean_size": 64.1, "mean_absolute_difference_in_changes_between_members_as_percent_of_their_mean_size": null}}}, {"quantity": "the mean barrier to one step of the wall, in mJ/m²", "methods_and_checks": ["Plane-wave PAW DFT at 0 K in the DFT code. The structures are r²SCAN+rVV10's, and the other methods are single points on those, scaled to their own lattices. These barriers are for a periodic cell, and none has been checked against a measurement. In AlN eight defects' effects on one changed by 100% of their mean size, on average, in a cell of twice the area."], "members": [{"member": "12.5%", "r²SCAN+rVV10": 252.0, "r²SCAN": 260.0, "PBEsol": 247.0, "LDA": 262.0, "HSE06": 282.0}, {"member": "25.0%", "r²SCAN+rVV10": 243.0, "r²SCAN": 251.0, "PBEsol": 238.0, "LDA": 253.0, "HSE06": 273.0}, {"member": "37.5%", "r²SCAN+rVV10": 238.0, "r²SCAN": 246.0, "PBEsol": 234.0, "LDA": 249.0, "HSE06": 270.0}, {"member": "50.0%", "r²SCAN+rVV10": 223.0, "r²SCAN": 231.0, "PBEsol": 222.0, "LDA": 236.0, "HSE06": 258.0}, {"member": "62.5%", "r²SCAN+rVV10": 223.0, "r²SCAN": 231.0, "PBEsol": 222.0, "LDA": 236.0, "HSE06": 258.0}, {"member": "75.0%", "r²SCAN+rVV10": 225.0, "r²SCAN": 234.0, "PBEsol": 224.0, "LDA": 239.0, "HSE06": 260.0}, {"member": "87.5%", "r²SCAN+rVV10": 210.0, "r²SCAN": 219.0, "PBEsol": 211.0, "LDA": 225.0, "HSE06": 248.0}], "agreement": {"margin": 10.0, "all methods": {"on_each_member's_sign": {"agree": 7, "disagree": 0}, "on_each_pair's_order": {"agree": 13, "disagree": 0, "too_close_to_tell": 8}}, "r²SCAN against r²SCAN+rVV10": {"on_each_member's_sign": {"agree": 7, "disagree": 0}, "on_each_pair's_order": {"agree": 16, "disagree": 0, "too_close_to_tell": 5}, "mean_difference": 8.29, "mean_absolute_difference_as_percent_of_the_mean_size": 3.6, "mean_absolute_difference_in_changes_between_members_as_percent_of_their_mean_size": 2.8}, "PBEsol against r²SCAN+rVV10": {"on_each_member's_sign": {"agree": 7, "disagree": 0}, "on_each_pair's_order": {"agree": 15, "disagree": 0, "too_close_to_tell": 6}, "mean_difference": -2.29, "mean_absolute_difference_as_percent_of_the_mean_size": 1.1, "mean_absolute_difference_in_changes_between_members_as_percent_of_their_mean_size": 16.0}, "LDA against r²SCAN+rVV10": {"on_each_member's_sign": {"agree": 7, "disagree": 0}, "on_each_pair's_order": {"agree": 15, "disagree": 0, "too_close_to_tell": 6}, "mean_difference": 12.3, "mean_absolute_difference_as_percent_of_the_mean_size": 5.3, "mean_absolute_difference_in_changes_between_members_as_percent_of_their_mean_size": 13.8}, "HSE06 against r²SCAN+rVV10": {"on_each_member's_sign": {"agree": 7, "disagree": 0}, "on_each_pair's_order": {"agree": 13, "disagree": 0, "too_close_to_tell": 8}, "mean_difference": 33.6, "mean_absolute_difference_as_percent_of_the_mean_size": 14.6, "mean_absolute_difference_in_changes_between_members_as_percent_of_their_mean_size": 20.4}}}]}